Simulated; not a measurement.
{"property": "nucleation of a metal on a surface: a small cluster, flat against heaped", "metal": "Mo", "atoms": 6, "substrate": "Rh(111)", "series": ["Mo clusters on Rh(111), by the number of atoms", "Clusters of 6 atoms on Rh(111), by the metal", "Clusters of 6 Mo atoms, by the substrate"], "slab": "The slab was cut from the bulk crystal, and its lowest 32 atoms are held. Its cell has 64 atoms.", "method": "Plane-wave PAW DFT, with a dipole correction, a 3×3 k-mesh and 0.15 eV of Gaussian smearing, from which the energies are extrapolated to none. PBEsol (cutoff 420 eV) chose the structures. r²SCAN+rVV10 (450 eV) and RPBE (420 eV) relaxed those again wherever they give a value, with no wider search. Each of these has its own lattice constant. In the DFT code each final energy had a search for lower electronic states with collinear spins, which doesn't try every magnetic order. There is no spin–orbit, zero-point or thermal term, and no vibrations were calculated. The free atom is in each method's lowest state, which needn't be the real atom's.", "search": "The learned potentials PET-MAD-S v1.6.0 and PET-OMat-S v1.0.0 (with D3) relaxed 200 random, grown and altered starts, and any that split or came within 4.3 Å of its periodic image was dropped. PBEsol at 420 eV on a 2×2 k-mesh shifted off Γ began to relax 21 of their low structures, and went on with 8, of which 4 had the full settings. A potential also chose some of the relaxations' steps, but every structure here ends on DFT's own forces (at most 0.06 eV/Å, or 0.08 in the other relaxed methods).", "definitions": "A cluster is heaped if an atom sits on top of others, or stands over 1.2 Å above one and clearly further from the slab, so an upright one counts. Any other is called flat, and can be tilted, puckered or even three-dimensional. Either may be a saddle. One under which a bond of the slab has parted counts apart, as reacted. Reactions, alloying and defects weren't searched for. But for their difference, the energies are of the lower of flat and heaped, and a positive binding is a gain.", "known_errors": "This method missed our own marks against measurements. In r²SCAN+rVV10, dimers' binding on metals had a median error of 47% (0.09 eV; always guessing the measured median gives 34%), too strong in 6 of 14, with the right sign in 10 of 11 changes over 0.1 eV. Lone atoms' binding, nearly all on metals, had a median error of 26% (0.53 eV; always guessing the measured median gives 15%), too strong in 21 of 26, with the right sign in 48 of 62 changes over 0.1 eV. Whether the flat cluster of six is the lower gave the observed wetting in 50 of 59 pairs, and wrongly said 'wets' in 9 and 'does not wet' in 0, while guessing that metals alone are wetted gets 50. No nitride, silica or passivated face was among these. A search of twice the effort from another seed, on 25 random pairs of this sort, ended over 0.1 eV lower for 8 of 129 structures and as much higher for 1 (by at most 1.2 eV, or 11% of that one's binding against free atoms). It found 6 forms that the first hadn't, and missed 3. With a denser mesh (and a metal one layer thicker) or a wider sheet, the binding per atom of 12 clusters of four against free atoms moved by at most 0.09 eV (2%). Heaped less flat moved by at most 0.11 eV (10% of its mean size), but for one case whose new search missed the lowest heap, by 2.0 eV.", "doubts": ["Some of these results are doubtful; see the notes after them."], "energies_eV": {"heaped less flat, for the whole cluster (positive if flat is lower)": {"PBEsol": 0.81, "r²SCAN+rVV10": 0.8, "RPBE": 0.61}, "binding per atom, against lone adatoms": {"PBEsol": 0.48, "r²SCAN+rVV10": 0.45, "RPBE": 0.39}, "binding of the last atom, against a lone adatom": {"PBEsol": 0.6, "r²SCAN+rVV10": 0.59, "RPBE": 0.47}, "energy per atom over the bulk metal": {"PBEsol": 0.98, "r²SCAN+rVV10": 1.01, "RPBE": 0.93}, "binding per atom, against free atoms": {"PBEsol": 6.14, "r²SCAN+rVV10": 4.98, "RPBE": 4.72}, "binding against two clusters, of 4 and 2 atoms": {"PBEsol": 1.21, "r²SCAN+rVV10": 1.17, "RPBE": 0.98}, "binding against two clusters, of 3 and 3 atoms": {"PBEsol": 0.72, "r²SCAN+rVV10": 0.7, "RPBE": 0.48}}, "agreement_on_the_sign": {"heaped less flat, for the whole cluster (positive if flat is lower)": "all 3 methods agree", "binding per atom, against lone adatoms": "all 3 methods agree"}, "structures_in_PBEsol": {"surface_cell_ang": [[10.69, 0.0], [5.35, 9.26]], "flat": {"shape": "planar", "raised_atoms": 0, "distances_between_neighbours_ang": [2.36, 2.38, 2.46, 2.49, 2.68, 2.68, 2.71, 2.75, 2.78], "each_atom's_nearest_in_the_slab_ang": ["Rh 2.56, Rh 2.57, Rh 2.72", "Rh 2.54, Rh 2.58, Rh 2.58", "Rh 2.43, Rh 2.49, Rh 2.57", "Rh 2.54, Rh 2.55, Rh 2.63", "Rh 2.44, Rh 2.57, Rh 2.60", "Rh 2.51, Rh 2.53, Rh 2.60"], "heights_over_the_clean_slab's_highest_atom_but_H_ang": [2.14, 2.11, 2.0, 2.09, 2.01, 2.06], "largest_move_of_a_slab_atom_but_H_ang": 0.14, "bader_charge_e": 2.11, "atoms'_Hirshfeld_moments_muB": [0.0, 0.0, 0.0, 0.0, 0.0, 0.0], "moment_of_the_cell_muB": 0.0, "work_function_eV": 3.95, "binding_within_the_cluster_lifted_off_and_frozen_eV": 16.03, "binding_of_that_frozen_cluster_to_the_slab_eV": 20.83, "distance_to_its_periodic_image_ang": 4.6, "atoms_from_its_middle_ang": ["Mo 1.82 -1.29 0.07", "Mo -0.63 -1.11 0.04", "Mo 0.76 -3.41 -0.07", "Mo -1.95 1.26 0.02", "Mo 0.73 1.27 -0.06", "Mo -0.74 3.28 -0.01"], "nearest_slab_atoms_ang": ["Rh 2.04 -2.75 -2.03", "Rh 2.07 1.93 -1.99", "Rh -0.72 -2.75 -1.95", "Rh -2.06 4.20 -1.93", "Rh -0.68 1.88 -2.11", "Rh 0.66 -0.42 -2.03", "Rh -3.40 1.89 -1.97", "Rh 0.64 -5.10 -2.00", "Rh -2.07 -0.44 -1.99", "Rh 0.68 4.21 -1.97", "Rh 3.36 -0.41 -1.98"]}, "heaped": {"shape": "three-dimensional", "raised_atoms": 1, "distances_between_neighbours_ang": [2.28, 2.34, 2.35, 2.63, 2.63, 2.66, 2.66, 2.68, 2.74, 2.77], "each_atom's_nearest_in_the_slab_ang": ["Rh 2.42, Rh 2.58, Rh 2.75", "Rh 2.54, Rh 2.56, Rh 2.64", "Rh 2.54, Rh 2.56, Rh 2.62", "Rh 2.42, Rh 2.58, Rh 2.77", "Rh 2.59, Rh 2.60, Rh 2.61", "Rh 3.64"], "heights_over_the_clean_slab's_highest_atom_but_H_ang": [2.06, 2.09, 2.08, 2.07, 2.14, 3.45], "largest_move_of_a_slab_atom_but_H_ang": 0.11, "bader_charge_e": 1.96, "atoms'_Hirshfeld_moments_muB": [0.0, 0.0, 0.0, 0.0, 0.0, 0.0], "moment_of_the_cell_muB": 0.0, "work_function_eV": 3.67, "binding_within_the_cluster_lifted_off_and_frozen_eV": 18.85, "binding_of_that_frozen_cluster_to_the_slab_eV": 17.2, "distance_to_its_periodic_image_ang": 6.2, "atoms_from_its_middle_ang": ["Mo 0.69 -2.22 -0.26", "Mo 2.07 -0.32 -0.22", "Mo 0.77 1.97 -0.24", "Mo -1.55 1.71 -0.24", "Mo -1.79 -1.05 -0.17", "Mo -0.18 -0.10 1.13"], "nearest_slab_atoms_ang": ["Rh -0.51 -1.78 -2.31", "Rh -1.80 0.46 -2.30", "Rh 0.86 0.50 -2.31", "Rh -0.47 2.86 -2.29", "Rh 2.24 -1.83 -2.29", "Rh -3.16 -1.82 -2.23", "Rh 2.24 2.85 -2.23", "Rh 3.58 0.52 -2.22", "Rh 0.86 -4.14 -2.21", "Rh -3.16 2.83 -2.21"]}}, "lone_adatom": {"binding_against_the_free_atom_eV": {"PBEsol": 5.67, "r²SCAN+rVV10": 4.52, "RPBE": 4.33}, "in_PBEsol": {"each_atom's_nearest_in_the_slab_ang": ["Rh 2.28, Rh 2.28, Rh 2.28"], "heights_over_the_clean_slab's_highest_atom_but_H_ang": [1.64], "largest_move_of_a_slab_atom_but_H_ang": 0.16, "bader_charge_e": 0.71, "atoms'_Hirshfeld_moments_muB": [0.0], "moment_of_the_cell_muB": 0.0, "work_function_eV": 4.5}}, "free_atom's_unpaired_electrons": {"PBEsol": 6.0, "r²SCAN+rVV10": 6.0, "RPBE": 6.0}, "bulk_metal_cohesive_energy_eV": {"PBEsol": 7.12, "r²SCAN+rVV10": 5.99, "RPBE": 5.65}, "clean_slab_in_PBEsol": {"work_function_eV": 5.29}, "other_runs": "Those of the lone adatom, the clean slab and the other references are in this pair's record of two atoms, and each smaller cluster's in its own.", "notes_on_the_results": {"doubts": ["With 4 Mo a reacted structure lies lower in PBEsol, so the intact ones that the energies use are only metastable.", "The program questioned the state or energy of the heaped cluster of 5 in r²SCAN+rVV10 (lower_energy_magnetic_state), the flat cluster in r²SCAN+rVV10 (lower_energy_magnetic_state) and the heaped cluster in r²SCAN+rVV10 (unconfirmed_state).", "The clean slab is magnetic in r²SCAN+rVV10, which may be an artefact, and the energies there include whatever of that magnetism the metal quenches."]}, "run_times": ["search for a cluster's structures on the learned potential PET-MAD-S v1.6.0 (70 atoms): 383 s on 8 vCPUs (AMD EPYC).", "search for a cluster's structures on the learned potential PET-OMat-S v1.0.0 (70 atoms): 349 s on 8 vCPUs (AMD EPYC).", "PBEsol points of a first look at a cluster (first steps chosen on PET-MAD-S v1.6.0, corrected to them), in the DFT code, 13 runs (70 atoms): 130 to 293 s each on 8 vCPUs (AMD EPYC, Intel Xeon).", "PBEsol points of a first look at a cluster (first steps chosen on PET-OMat-S v1.0.0, corrected to them), in the DFT code, 8 runs (70 atoms): 153 to 327 s each on 8 vCPUs (AMD EPYC, Intel Xeon).", "PBEsol points that relax a cluster (first steps chosen on PET-OMat-S v1.0.0, corrected to them), in the DFT code, 4 runs (70 atoms): 79 to 113 s each on 8 vCPUs (AMD EPYC).", "PBEsol points that relax a cluster (first steps chosen on PET-MAD-S v1.6.0, corrected to them), in the DFT code, 3 runs (70 atoms): 43 to 75 s each on 8 vCPUs (AMD EPYC).", "PBEsol points that relax a cluster, with the search for lower states (first steps chosen on PET-MAD-S v1.6.0, corrected to them), in the DFT code, 3 runs (70 atoms): 331 to 596 s each on 16 vCPUs (AMD EPYC, Intel Xeon).", "PBEsol points that relax a cluster, with the search for lower states (first steps chosen on PET-OMat-S v1.0.0, corrected to them), in the DFT code (70 atoms): 294 s on 16 vCPUs (AMD EPYC).", "r²SCAN+rVV10 points that relax a cluster, with the search for lower states (first steps chosen on PET-MAD-S v1.6.0, corrected to them), in the DFT code, 2 runs (70 atoms): 787 to 3,796 s each on 16 vCPUs (AMD EPYC, Intel Xeon).", "RPBE points that relax a cluster, with the search for lower states (first steps chosen on PET-MAD-S v1.6.0, corrected to them), in the DFT code, 2 runs (70 atoms): 473 to 674 s each on 16 vCPUs (AMD EPYC).", "PBEsol single points of a cluster lifted off its slab, with the search for lower states, in the DFT code, 2 runs (6 atoms): 55 to 69 s each on 8 vCPUs (AMD EPYC)."]}